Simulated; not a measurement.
{"series": "Wet etching by F⁻, with no further water molecules: Si–NHSiH₃, with NH₂ or F on the centre", "what_changes": "the number of F groups on the centre", "about": "These values are gathered from the members' own records, and the series may have further members that aren't given here. A pair of members is compared in the methods that have both. The methods disagree on it if two put it in opposite orders, each by more than any stated margin, and it's otherwise too close to tell if one is within that margin. Signs are counted likewise. A percentage is null where the mean size is within the margin. Agreement between methods doesn't show that they're right.", "quantities": [{"quantity": "the free-energy barrier at 25 °C, in kJ/mol, as the largest rise from the separate reactants, their complex or an intermediate", "methods_and_checks": ["Each cluster is a free molecule, whose name gives the bond that breaks after a dash, or as atoms 1 and 2 of its SMILES, and one step's rate isn't a film's etch rate. The functionals' values are def2-TZVPD single points by PySCF 2.15.1, in SMD water unless another continuum is named, on B3LYP-D4's structures, which a learned potential proposed, and with B3LYP-D4's vibrations. Any CCSD(T) is Psi4 1.11's DLPNO, with MP2's correction to the basis limit and ωB97M-V's solvation. The separate reactants are the cluster alone, and the etchant with its waters, each at 1 mol/L but for water, which is pure. Every method's barrier is along the path whose top is the lowest found by ωB97M-V, though it may start from a minimum beside that path, and every method's highest free energy is on that same path, which needn't be the lowest by the other methods. These calculations missed their check against measurements. ωB97M-V's barriers are 13 kJ/mol (17%) off on average for molecules in water, and order 49 of 53 clearly different pairs rightly, but its differences are about as far off as the measured ones are large. Against films' etch rates it's 27 kJ/mol (30%) off for Si, Ge and their compounds, and 44 (54%) too low for metals' oxides. It orders only 24 of 35 clear pairs of films rightly, and wrongly makes nitride faster than silica in dilute HF, and Ge slower than Si in H₂O₂.", "The continuum alone hydrates a small ion too weakly, so with few waters the separate reactants lie too high, by tens of kJ/mol where there are none, and the levels above them are too low. The barrier can still be much higher, with so little water to carry a proton or hydrate the group that leaves."], "members": [{"member": "Si(NH₂)₂F–NHSiH₃", "note": "Associative.", "ωB97M-V": 127.0, "PBE0-D3(BJ)": 121.6, "r²SCAN-D4": 121.1, "LC-ωPBE-D3(BJ)": 136.6, "CCSD(T)": 124.6, "ωB97M-V in C-PCM": 125.6}, {"member": "SiF₃–NHSiH₃", "note": "Associative. Its record lists a doubt.", "ωB97M-V": 220.0, "PBE0-D3(BJ)": 218.8, "r²SCAN-D4": 213.0, "LC-ωPBE-D3(BJ)": 235.0, "CCSD(T)": 210.7, "ωB97M-V in C-PCM": 216.0}], "agreement": {"margin": 4.0, "all methods": {"on_each_member's_sign": {"agree": 2, "disagree": 0}, "on_each_pair's_order": {"agree": 1, "disagree": 0}}, "PBE0-D3(BJ) against ωB97M-V": {"on_each_member's_sign": {"agree": 2, "disagree": 0}, "on_each_pair's_order": {"agree": 1, "disagree": 0}, "mean_difference": -3.3, "mean_absolute_difference_as_percent_of_the_mean_size": 1.9, "mean_absolute_difference_in_changes_between_members_as_percent_of_their_mean_size": 4.5}, "r²SCAN-D4 against ωB97M-V": {"on_each_member's_sign": {"agree": 2, "disagree": 0}, "on_each_pair's_order": {"agree": 1, "disagree": 0}, "mean_difference": -6.45, "mean_absolute_difference_as_percent_of_the_mean_size": 3.7, "mean_absolute_difference_in_changes_between_members_as_percent_of_their_mean_size": 1.2}, "LC-ωPBE-D3(BJ) against ωB97M-V": {"on_each_member's_sign": {"agree": 2, "disagree": 0}, "on_each_pair's_order": {"agree": 1, "disagree": 0}, "mean_difference": 12.3, "mean_absolute_difference_as_percent_of_the_mean_size": 7.1, "mean_absolute_difference_in_changes_between_members_as_percent_of_their_mean_size": 5.8}, "CCSD(T) against ωB97M-V": {"on_each_member's_sign": {"agree": 2, "disagree": 0}, "on_each_pair's_order": {"agree": 1, "disagree": 0}, "mean_difference": -5.85, "mean_absolute_difference_as_percent_of_the_mean_size": 3.4, "mean_absolute_difference_in_changes_between_members_as_percent_of_their_mean_size": 7.4}, "ωB97M-V in C-PCM against ωB97M-V": {"on_each_member's_sign": {"agree": 2, "disagree": 0}, "on_each_pair's_order": {"agree": 1, "disagree": 0}, "mean_difference": -2.7, "mean_absolute_difference_as_percent_of_the_mean_size": 1.6, "mean_absolute_difference_in_changes_between_members_as_percent_of_their_mean_size": 2.8}}}, {"quantity": "the path's highest free energy above the separate reactants at 25 °C, in kJ/mol", "methods_and_checks": ["Each cluster is a free molecule, whose name gives the bond that breaks after a dash, or as atoms 1 and 2 of its SMILES, and one step's rate isn't a film's etch rate. The functionals' values are def2-TZVPD single points by PySCF 2.15.1, in SMD water unless another continuum is named, on B3LYP-D4's structures, which a learned potential proposed, and with B3LYP-D4's vibrations. Any CCSD(T) is Psi4 1.11's DLPNO, with MP2's correction to the basis limit and ωB97M-V's solvation. The separate reactants are the cluster alone, and the etchant with its waters, each at 1 mol/L but for water, which is pure. Every method's barrier is along the path whose top is the lowest found by ωB97M-V, though it may start from a minimum beside that path, and every method's highest free energy is on that same path, which needn't be the lowest by the other methods. These calculations missed their check against measurements. ωB97M-V's barriers are 13 kJ/mol (17%) off on average for molecules in water, and order 49 of 53 clearly different pairs rightly, but its differences are about as far off as the measured ones are large. Against films' etch rates it's 27 kJ/mol (30%) off for Si, Ge and their compounds, and 44 (54%) too low for metals' oxides. It orders only 24 of 35 clear pairs of films rightly, and wrongly makes nitride faster than silica in dilute HF, and Ge slower than Si in H₂O₂.", "The continuum alone hydrates a small ion too weakly, so with few waters the separate reactants lie too high, by tens of kJ/mol where there are none, and the levels above them are too low. The barrier can still be much higher, with so little water to carry a proton or hydrate the group that leaves."], "members": [{"member": "Si(NH₂)₂F–NHSiH₃", "ωB97M-V": 70.0, "PBE0-D3(BJ)": 71.6, "r²SCAN-D4": 58.0, "LC-ωPBE-D3(BJ)": 90.7, "CCSD(T)": 63.1, "ωB97M-V in C-PCM": 66.5}, {"member": "SiF₃–NHSiH₃", "ωB97M-V": 104.9, "PBE0-D3(BJ)": 107.8, "r²SCAN-D4": 91.4, "LC-ωPBE-D3(BJ)": 126.5, "CCSD(T)": 94.1, "ωB97M-V in C-PCM": 99.9}], "agreement": {"margin": 4.0, "all methods": {"on_each_member's_sign": {"agree": 2, "disagree": 0}, "on_each_pair's_order": {"agree": 1, "disagree": 0}}, "PBE0-D3(BJ) against ωB97M-V": {"on_each_member's_sign": {"agree": 2, "disagree": 0}, "on_each_pair's_order": {"agree": 1, "disagree": 0}, "mean_difference": 2.25, "mean_absolute_difference_as_percent_of_the_mean_size": 2.6, "mean_absolute_difference_in_changes_between_members_as_percent_of_their_mean_size": 3.7}, "r²SCAN-D4 against ωB97M-V": {"on_each_member's_sign": {"agree": 2, "disagree": 0}, "on_each_pair's_order": {"agree": 1, "disagree": 0}, "mean_difference": -12.8, "mean_absolute_difference_as_percent_of_the_mean_size": 14.6, "mean_absolute_difference_in_changes_between_members_as_percent_of_their_mean_size": 4.3}, "LC-ωPBE-D3(BJ) against ωB97M-V": {"on_each_member's_sign": {"agree": 2, "disagree": 0}, "on_each_pair's_order": {"agree": 1, "disagree": 0}, "mean_difference": 21.1, "mean_absolute_difference_as_percent_of_the_mean_size": 24.2, "mean_absolute_difference_in_changes_between_members_as_percent_of_their_mean_size": 2.6}, "CCSD(T) against ωB97M-V": {"on_each_member's_sign": {"agree": 2, "disagree": 0}, "on_each_pair's_order": {"agree": 1, "disagree": 0}, "mean_difference": -8.85, "mean_absolute_difference_as_percent_of_the_mean_size": 10.1, "mean_absolute_difference_in_changes_between_members_as_percent_of_their_mean_size": 11.2}, "ωB97M-V in C-PCM against ωB97M-V": {"on_each_member's_sign": {"agree": 2, "disagree": 0}, "on_each_pair's_order": {"agree": 1, "disagree": 0}, "mean_difference": -4.25, "mean_absolute_difference_as_percent_of_the_mean_size": 4.9, "mean_absolute_difference_in_changes_between_members_as_percent_of_their_mean_size": 4.3}}}]}